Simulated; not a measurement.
{"material": "I4/mmm Pt₂Si(101) on P4₂/nmc ZrO₂(001)", "family": "metals on semiconductors and insulators", "design": {"substrate": "ZrO2 P4_2/nmc", "film": "Pt2Si", "fit": 1}, "method": "One abrupt interface between two stoichiometric slabs in vacuum, at 0 K, with the film strained to the substrate. Indices are on the axes of each space group's standard setting. Each crystal was relaxed beforehand in r²SCAN+rVV10 in VASP. The learned potential PET-MAD ranked its faces and endings, and with D3 chose the arrangement, and but for magnetic metals and some other magnets set the film's thinning and inner displacements and each slab's far face, which DFT holds as they are. r²SCAN+rVV10 in our DFT code (PAW, 480 eV, dipole correction) relaxed up to 6 Å on each side of the interface, and the same atoms of each slab alone, for up to three pairs of endings. The values are those of the pair with the highest work of separation less the cost of its two cuts, which is the potential's less what the bare slabs gain in DFT. Band edges are those of the unstrained bulk crystals in HSE06, plus any spin–orbit shift from r²SCAN in VASP, lined up by the atoms' potentials in each slab's middle, and followed to the interface along any field there.", "check_against_measurements": {"summary": "The barriers were compared with published measurements on 249 pairs, whatever face was measured and with a pair's two barriers related by its measured gap, and were 0.45 eV off for electrons and 0.53 for holes (root mean square), with the largest misses on wide gaps. Their differences between two substrates under one metal beat predicting none, though for electrons only narrowly without the gaps of over 5 eV, but those between two metals on one substrate didn't: they were 0.44 eV off against 0.38, though 70% of those measured at 0.2 eV or more had the right sign. The works were compared with those of 62 pairs, mostly from liquid drops on ceramics or glass and then raised by 28% (the median by which the solid metals' calculated surface energies exceed their liquids' measured surface tensions), and were 0.76 J/m² too high on average, most of all on nitrides, SiC and diamond, and their differences were worse than predicting none (1.04 against 0.54 J/m²). The dipole is unchecked. Where two metals' barriers were calculated to differ by 0.65 eV or more, the measured difference was typically a third of that, so a ranking of metals is the calculation's, and may not hold in real contacts. The 25 electron barriers that were calculated at 0.6 eV or less, with 1.5 eV or more for holes, were 0.5 eV too low on average. About a fifth of the library was added after this comparison: most of its magnets, ordered alloys and semimetals, every crystal of over 24 atoms, and those with Pr, Nd or a noble gas. Eleven electron barriers with those metals, seven of them Cr's, were then 0.77 eV off, or 0.43 without Cr on BN, which was 2.2 eV too low. Three more were stopped unfinished.", "properties": {"electron barrier": {"bar": "missed, with an error in a change of substrate of 0.63 eV, against a bar of 0.40 and 1.31 for predicting no change", "least_change_taken_as_resolved": "0.65 eV"}, "hole barrier": {"bar": "missed, with an error in a change of substrate of 0.80 eV, against a bar of 0.40 and 1.71 for predicting no change", "least_change_taken_as_resolved": "0.8 eV"}}, "failed": {"a barrier's change between two metals on one substrate": "an error of 0.44 eV, against a bar of 0.40 and 0.38 for predicting no change", "work of separation": "an error in a change of 1.04 J/m², against a bar of 0.45 and 0.54 for predicting no change"}}, "known_limit": "Against measurements of liquid metals on crystals with a gap, this method's works of separation did worse than predicting no change. They are those of ideal, clean faces, and can be many times the measured ones, above all on diamond, SiC and nitrides.", "warnings": ["Nothing tests how far the two crystals would react in time, or whether this interface could be grown. Other faces, endings or oxygen contents can give very different values."], "substrate": {"formula": "ZrO2", "space_group": "P4_2/nmc", "lattice_lengths_A": [3.596, 3.596, 5.201], "face": "(001)", "cells_in_the_ending": 1, "outer_planes_before_relaxing": "O, Zr at 1.0 Å, O at 2.1 Å, O at 2.6 Å", "on_the_relaxed_bare_face": "each element's outermost atom lies at a depth of 0.0 Å for O and 0.9 Å for Zr", "hse06_gap_eV": 5.69, "r2scan_rvv10_gap_without_spin_orbit_coupling_eV": 4.58, "spin_orbit_coupling_included": true, "bare_ionisation_energy_eV": 8.89, "bare_electron_affinity_eV": 3.19}, "film": {"formula": "Pt2Si", "space_group": "I4/mmm", "lattice_lengths_A": [3.938, 3.938, 5.954], "face": "(101)", "cells_in_the_ending": 1, "outer_planes_before_relaxing": "Pt, Si at 0.8 Å, Pt at 1.6 Å", "on_the_relaxed_bare_face": "each element's outermost atom lies at a depth of 0.0 Å for Pt and 0.4 Å for Si", "note": "The lattice lengths are the unstrained crystal's, and the bare levels the strained film's.", "bare_work_function_eV": 5.21}, "fit": "7 cells of Pt₂Si(101) on 8 of ZrO₂(001), with [10-1] along [100], in 103.4 Å² and 252 atoms; the film is strained by +4.4% and +0.7% in the plane and −2.6% along its normal", "values": {"electron_barrier_eV": 1.15, "hole_barrier_eV": 4.54, "work_of_separation_J_per_m2": 0.84, "shortest_distance_across_A": 1.75, "interface_dipole_eV": 0.86}, "standard_errors": {}, "definitions": {"electron_barrier_eV": "The substrate's conduction edge less the Fermi level.", "hole_barrier_eV": "The Fermi level less the substrate's valence edge.", "work_of_separation_J_per_m2": "The energy to part the interface into two relaxed slabs, with the film still strained.", "shortest_distance_across_A": "The shortest distance between an atom of the substrate and one of the film.", "interface_dipole_eV": "How far joining raises the film's levels against the substrate's, from where a common vacuum level puts them."}, "search": ["the learned potential PET-MAD, with D3's dispersion, relaxed 32 placings, and has a work of separation of 1.05 J/m² for this one", "ZrO₂ ends, before relaxing and in one cell of its face, in O, Zr at 1.0 Å, O at 2.1 Å, O at 2.6 Å", "Pt₂Si ends, before relaxing and in one cell of its face, in Pt, Si at 0.8 Å, Pt at 1.6 Å"], "other_endings": [], "bonding": "shortest distance across 1.75 Å (Si–O, the film's atom first); contacts within 1.17 times their covalent radii and 0.7 Å of both atoms' shortest: Si–O 2.9 per nm² at 1.75 Å, Pt–Zr 4.8 per nm² at 2.87–3.16 Å", "structure": {"cell_A": [[-7.192, 0.0, 0.0], [-3.596, -14.383, 0.0], [0.0, 0.0, 43.2]], "symbols": "O Zr O O Zr O O Zr O O Zr O O Zr O O Zr O O Zr O O Zr O O Zr O O Zr O O Zr O O Zr O O Zr O O Zr O O Zr O O Zr O O Zr O O Zr O O Zr O O Zr O O Zr O O Zr O O Zr O O Zr O O Zr O O Zr O O Zr O O Zr O O Zr O O Zr O O Zr O O Zr O O Zr O O Zr O O Zr O O Zr O O Zr O O Zr O O Zr O O Zr O O Zr O O Zr O O Zr O O Zr O O Zr O O Zr O O Zr O O Zr O O Zr O O Zr O O Zr O O Zr O O Zr O O Zr O O Zr O O Zr O Pt Si Pt Pt Si Pt Pt Si Pt Pt Si Pt Pt Si Pt Pt Si Pt Pt Si Pt Pt Si Pt Pt Si Pt Pt Si Pt Pt Si Pt Pt Si Pt Pt Si Pt Pt Si Pt Pt Si Pt Pt Si Pt Pt Si Pt Pt Si Pt Pt Si Pt Pt Si Pt Pt Si Pt Pt Si Pt Pt Si Pt Pt Si Pt Pt Si Pt Pt Si Pt Pt Si Pt Pt Si Pt", "substrate_atoms": 168, "positions_from_the_learned_potential_A": [[-5.41, -10.78, 6.55], [-5.41, -8.98, 7.5], [-7.21, -8.98, 8.43], [-5.41, -10.78, 9.16], [-7.21, -10.79, 10.14], [-7.2, -8.99, 11.14], [-5.4, -10.79, 11.74], [-5.39, -8.99, 12.75], [-7.19, -8.99, 13.8], [-5.39, -10.79, 14.31], [-7.19, -10.79, 15.36], [-7.19, -8.99, 16.4], [-5.39, -10.79, 16.91], [-5.39, -8.99, 17.96], [-7.19, -8.96, 19.01], [-5.4, -10.75, 19.59], [-7.2, -10.74, 20.57], [-7.41, -8.94, 21.57], [-5.67, -10.72, 22.33], [-5.34, -8.93, 23.24], [-7.16, -8.76, 24.16], [-5.41, -7.18, 6.55], [-5.41, -5.39, 7.5], [-7.21, -5.38, 8.43], [-5.41, -7.18, 9.16], [-7.21, -7.19, 10.14], [-7.2, -5.39, 11.14], [-5.4, -7.19, 11.74], [-5.39, -5.39, 12.75], [-7.19, -5.39, 13.8], [-5.39, -7.19, 14.31], [-7.19, -7.19, 15.36], [-7.19, -5.39, 16.4], [-5.39, -7.19, 16.91], [-5.39, -5.39, 17.96], [-7.19, -5.35, 19.02], [-5.4, -7.15, 19.56], [-7.18, -7.17, 20.54], [-7.36, -5.4, 21.59], [-5.52, -7.17, 22.24], [-5.58, -5.39, 23.18], [-7.4, -5.43, 24.14], [-5.41, -3.59, 6.55], [-5.41, -1.79, 7.5], [-7.21, -1.79, 8.43], [-5.41, -3.59, 9.16], [-7.21, -3.59, 10.14], [-7.2, -1.8, 11.14], [-5.4, -3.6, 11.74], [-5.39, -1.8, 12.75], [-7.19, -1.8, 13.8], [-5.39, -3.6, 14.31], [-7.19, -3.6, 15.36], [-7.19, -1.8, 16.4], [-5.39, -3.6, 16.91], [-5.39, -1.8, 17.96], [-7.19, -1.76, 19.02], [-5.41, -3.55, 19.58], [-7.19, -3.59, 20.56], [-7.37, -1.78, 21.59], [-5.6, -3.6, 22.25], [-5.48, -1.78, 23.09], [-7.26, -1.76, 24.16], [-9.01, -10.78, 6.55], [-9.01, -8.98, 7.5], [-3.61, -8.98, 8.43], [-9.01, -10.78, 9.16], [-3.61, -10.79, 10.14], [-3.6, -8.99, 11.14], [-8.99, -10.79, 11.74], [-8.99, -8.99, 12.75], [-3.6, -8.99, 13.8], [-8.99, -10.79, 14.31], [-3.6, -10.79, 15.36], [-3.6, -8.99, 16.4], [-8.99, -10.79, 16.91], [-8.99, -8.99, 17.96], [-3.59, -8.95, 19.01], [-9.0, -10.75, 19.56], [-3.59, -10.78, 20.54], [-3.82, -9.01, 21.56], [-9.12, -10.77, 22.24], [-8.94, -9.01, 23.24], [-3.57, -9.15, 24.16], [-1.82, -7.18, 6.55], [-1.81, -5.39, 7.5], [-3.61, -5.38, 8.43], [-1.81, -7.18, 9.16], [-3.61, -7.19, 10.14], [-3.6, -5.39, 11.14], [-1.8, -7.19, 11.74], [-1.8, -5.39, 12.75], [-3.6, -5.39, 13.8], [-1.8, -7.19, 14.31], [-3.6, -7.19, 15.36], [-3.6, -5.39, 16.4], [-1.8, -7.19, 16.91], [-1.8, -5.39, 17.96], [-3.6, -5.34, 19.01], [-1.81, -7.15, 19.59], [-3.6, -7.21, 20.57], [-3.73, -5.38, 21.57], [-2.07, -7.22, 22.33], [-2.08, -5.42, 23.19], [-3.84, -5.31, 24.15], [-1.82, -3.59, 6.55], [-1.81, -1.79, 7.5], [-3.61, -1.79, 8.43], [-1.81, -3.59, 9.16], [-3.61, -3.59, 10.14], [-3.6, -1.8, 11.14], [-1.8, -3.6, 11.74], [-1.8, -1.8, 12.75], [-3.6, -1.8, 13.8], [-1.8, -3.6, 14.31], [-3.6, -3.6, 15.36], [-3.6, -1.8, 16.4], [-1.8, -3.6, 16.91], [-1.8, -1.8, 17.96], [-3.59, -1.76, 19.01], [-1.81, -3.55, 19.59], [-3.59, -3.59, 20.54], [-3.78, -1.78, 21.56], [-2.01, -3.58, 22.32], [-1.98, -1.78, 23.22], [-3.81, -1.77, 24.12], [-5.41, -14.38, 6.55], [-5.41, -12.58, 7.5], [-7.21, -12.58, 8.43], [-5.41, -14.37, 9.16], [-7.21, -14.38, 10.14], [-7.2, -12.58, 11.14], [-5.4, -14.38, 11.74], [-5.39, -12.59, 12.75], [-7.19, -12.59, 13.8], [-1.8, 0.0, 14.31], [-3.6, 0.0, 15.36], [-7.19, -12.59, 16.4], [-1.8, 0.0, 16.91], [-5.39, -12.59, 17.96], [-7.19, -12.56, 19.01], [-5.4, -14.34, 19.59], [-7.19, -14.35, 20.54], [-7.34, -12.56, 21.58], [-5.61, -14.36, 22.33], [-5.68, -12.52, 23.2], [-7.44, -12.6, 24.15], [-9.01, -14.38, 6.55], [-9.01, -12.58, 7.5], [-3.61, -12.58, 8.43], [-9.01, -14.37, 9.16], [-3.61, -14.38, 10.14], [-3.6, -12.58, 11.14], [-8.99, -14.38, 11.74], [-8.99, -12.59, 12.75], [-3.6, -12.59, 13.8], [-5.39, 0.0, 14.31], [0.0, 0.0, 15.36], [-3.6, -12.59, 16.4], [-5.39, 0.0, 16.91], [-8.99, -12.59, 17.96], [-3.6, -12.56, 19.02], [-9.0, -14.35, 19.58], [-3.59, -14.36, 20.56], [-3.76, -12.55, 21.59], [-9.2, -14.34, 22.24], [-9.17, -12.55, 23.17], [-3.8, -12.45, 24.14], [-8.81, -12.03, 36.65], [-7.61, -9.98, 36.29], [-2.82, -9.98, 35.35], [-7.61, -9.98, 33.78], [-2.79, -9.98, 32.98], [-8.78, -12.03, 32.22], [-2.65, -9.98, 30.58], [-8.66, -12.01, 29.83], [-7.41, -9.94, 29.06], [-8.61, -11.96, 27.5], [-7.41, -14.06, 26.69], [-2.59, -10.12, 25.98], [-5.22, -9.98, 36.65], [-4.01, -7.92, 36.29], [-6.42, -7.93, 35.35], [-4.01, -7.92, 33.78], [-6.39, -7.92, 32.98], [-5.18, -9.98, 32.22], [-6.24, -7.92, 30.58], [-5.02, -10.01, 29.79], [-3.82, -7.96, 29.06], [-5.03, -9.97, 27.4], [-3.85, -12.16, 25.86], [-6.19, -7.77, 25.96], [-8.81, -7.92, 36.65], [-7.61, -5.87, 36.29], [-2.82, -5.87, 35.35], [-7.61, -5.87, 33.78], [-2.79, -5.87, 32.98], [-8.78, -7.92, 32.22], [-2.65, -5.87, 30.58], [-8.62, -7.89, 29.79], [-7.44, -5.86, 29.02], [-8.62, -7.93, 27.4], [-7.45, -9.93, 26.62], [-2.62, -5.96, 26.03], [-5.22, -5.87, 36.65], [-4.01, -3.81, 36.29], [-6.42, -3.82, 35.35], [-4.01, -3.81, 33.78], [-6.39, -3.81, 32.98], [-5.18, -5.87, 32.22], [-6.24, -3.81, 30.58], [-5.07, -5.89, 29.83], [-3.83, -3.85, 29.09], [-5.02, -5.94, 27.49], [-3.86, -7.97, 26.62], [-6.21, -3.77, 26.41], [-1.62, -3.82, 36.65], [-7.61, -1.76, 36.29], [-2.82, -1.76, 35.35], [-7.61, -1.76, 33.78], [-2.79, -1.76, 32.98], [-1.58, -3.81, 32.22], [-2.65, -1.76, 30.58], [-1.42, -3.81, 29.79], [-7.42, -1.76, 29.01], [-1.48, -3.83, 27.43], [-7.45, -5.73, 25.86], [-2.58, -1.76, 26.0], [-5.22, -1.76, 36.65], [-7.61, -14.09, 36.29], [-10.02, -14.09, 35.35], [-7.61, -14.09, 33.78], [-9.99, -14.09, 32.98], [-5.18, -1.76, 32.22], [-9.84, -14.09, 30.58], [-5.06, -1.76, 29.85], [-7.42, -14.05, 29.09], [-4.91, -1.76, 27.54], [-3.81, -3.83, 26.69], [-9.81, -14.12, 26.41], [-5.22, -14.09, 36.65], [-4.01, -12.03, 36.29], [-6.42, -12.03, 35.35], [-4.01, -12.03, 33.78], [-6.39, -12.03, 32.98], [-5.18, -14.09, 32.22], [-6.24, -12.03, 30.58], [-5.02, -14.09, 29.79], [-3.84, -12.04, 29.02], [-5.08, -14.08, 27.43], [-7.39, -1.75, 25.9], [-6.21, -11.94, 26.03]], "relaxed_positions_A": [[-5.41, -10.78, 6.55], [-5.41, -8.98, 7.5], [-7.21, -8.98, 8.43], [-5.41, -10.78, 9.16], [-7.21, -10.79, 10.14], [-7.2, -8.99, 11.14], [-5.4, -10.79, 11.74], [-5.39, -8.99, 12.75], [-7.19, -8.99, 13.8], [-5.39, -10.79, 14.31], [-7.19, -10.79, 15.36], [-7.19, -8.99, 16.4], [-5.39, -10.79, 16.91], [-5.39, -8.99, 17.96], [-7.19, -8.98, 18.97], [-5.42, -10.78, 19.58], [-7.2, -10.74, 20.59], [-7.41, -8.94, 21.54], [-5.65, -10.74, 22.36], [-5.36, -8.94, 23.27], [-7.18, -8.86, 24.14], [-5.41, -7.18, 6.55], [-5.41, -5.39, 7.5], [-7.21, -5.38, 8.43], [-5.41, -7.18, 9.16], [-7.21, -7.19, 10.14], [-7.2, -5.39, 11.14], [-5.4, -7.19, 11.74], [-5.39, -5.39, 12.75], [-7.19, -5.39, 13.8], [-5.39, -7.19, 14.31], [-7.19, -7.19, 15.36], [-7.19, -5.39, 16.4], [-5.39, -7.19, 16.91], [-5.39, -5.39, 17.96], [-7.2, -5.38, 18.97], [-5.4, -7.18, 19.54], [-7.18, -7.17, 20.55], [-7.3, -5.39, 21.54], [-5.51, -7.19, 22.22], [-5.65, -5.38, 23.12], [-7.42, -5.49, 24.14], [-5.41, -3.59, 6.55], [-5.41, -1.79, 7.5], [-7.21, -1.79, 8.43], [-5.41, -3.59, 9.16], [-7.21, -3.59, 10.14], [-7.2, -1.8, 11.14], [-5.4, -3.6, 11.74], [-5.39, -1.8, 12.75], [-7.19, -1.8, 13.8], [-5.39, -3.6, 14.31], [-7.19, -3.6, 15.36], [-7.19, -1.8, 16.4], [-5.39, -3.6, 16.91], [-5.39, -1.8, 17.96], [-7.2, -1.79, 18.98], [-5.41, -3.58, 19.54], [-7.19, -3.57, 20.56], [-7.38, -1.78, 21.56], [-5.56, -3.58, 22.18], [-5.5, -1.78, 23.1], [-7.26, -1.76, 24.15], [-9.01, -10.78, 6.55], [-9.01, -8.98, 7.5], [-3.61, -8.98, 8.43], [-9.01, -10.78, 9.16], [-3.61, -10.79, 10.14], [-3.6, -8.99, 11.14], [-8.99, -10.79, 11.74], [-8.99, -8.99, 12.75], [-3.6, -8.99, 13.8], [-8.99, -10.79, 14.31], [-3.6, -10.79, 15.36], [-3.6, -8.99, 16.4], [-8.99, -10.79, 16.91], [-8.99, -8.99, 17.96], [-3.59, -8.99, 18.98], [-9.0, -10.78, 19.54], [-3.59, -10.77, 20.55], [-3.8, -9.01, 21.55], [-9.11, -10.76, 22.22], [-8.96, -9.01, 23.25], [-3.57, -9.08, 24.15], [-1.82, -7.18, 6.55], [-1.81, -5.39, 7.5], [-3.61, -5.38, 8.43], [-1.81, -7.18, 9.16], [-3.61, -7.19, 10.14], [-3.6, -5.39, 11.14], [-1.8, -7.19, 11.74], [-1.8, -5.39, 12.75], [-3.6, -5.39, 13.8], [-1.8, -7.19, 14.31], [-3.6, -7.19, 15.36], [-3.6, -5.39, 16.4], [-1.8, -7.19, 16.91], [-1.8, -5.39, 17.96], [-3.6, -5.37, 18.97], [-1.82, -7.18, 19.58], [-3.61, -7.2, 20.59], [-3.71, -5.38, 21.54], [-2.06, -7.19, 22.36], [-2.19, -5.42, 23.32], [-3.99, -5.29, 24.1], [-1.82, -3.59, 6.55], [-1.81, -1.79, 7.5], [-3.61, -1.79, 8.43], [-1.81, -3.59, 9.16], [-3.61, -3.59, 10.14], [-3.6, -1.8, 11.14], [-1.8, -3.6, 11.74], [-1.8, -1.8, 12.75], [-3.6, -1.8, 13.8], [-1.8, -3.6, 14.31], [-3.6, -3.6, 15.36], [-3.6, -1.8, 16.4], [-1.8, -3.6, 16.91], [-1.8, -1.8, 17.96], [-3.6, -1.79, 18.97], [-1.82, -3.59, 19.58], [-3.6, -3.59, 20.57], [-3.7, -1.78, 21.55], [-2.0, -3.61, 22.4], [-2.02, -1.78, 23.27], [-3.86, -1.78, 24.1], [-5.41, -14.38, 6.55], [-5.41, -12.58, 7.5], [-7.21, -12.58, 8.43], [-5.41, -14.37, 9.16], [-7.21, -14.38, 10.14], [-7.2, -12.58, 11.14], [-5.4, -14.38, 11.74], [-5.39, -12.59, 12.75], [-7.19, -12.59, 13.8], [-1.8, 0.0, 14.31], [-3.6, 0.0, 15.36], [-7.19, -12.59, 16.4], [-1.8, 0.0, 16.91], [-5.39, -12.59, 17.96], [-7.19, -12.6, 18.97], [-5.41, -14.38, 19.58], [-7.2, -14.35, 20.56], [-7.3, -12.56, 21.54], [-5.59, -14.34, 22.39], [-5.78, -12.52, 23.31], [-7.58, -12.67, 24.09], [-9.01, -14.38, 6.55], [-9.01, -12.58, 7.5], [-3.61, -12.58, 8.43], [-9.01, -14.37, 9.16], [-3.61, -14.38, 10.14], [-3.6, -12.58, 11.14], [-8.99, -14.38, 11.74], [-8.99, -12.59, 12.75], [-3.6, -12.59, 13.8], [-5.39, 0.0, 14.31], [0.0, 0.0, 15.36], [-3.6, -12.59, 16.4], [-5.39, 0.0, 16.91], [-8.99, -12.59, 17.96], [-3.6, -12.58, 18.97], [-9.0, -14.38, 19.54], [-3.6, -14.37, 20.56], [-3.71, -12.56, 21.54], [-9.16, -14.37, 22.18], [-9.25, -12.57, 23.12], [-3.82, -12.44, 24.15], [-8.68, -12.04, 36.69], [-7.47, -9.98, 36.33], [-2.69, -9.98, 35.39], [-7.47, -9.98, 33.82], [-2.66, -9.98, 33.02], [-8.64, -12.03, 32.26], [-2.51, -9.98, 30.62], [-8.54, -12.03, 29.87], [-7.3, -9.97, 29.1], [-8.49, -12.01, 27.54], [-7.29, -14.06, 26.69], [-2.51, -10.14, 26.09], [-5.08, -9.98, 36.69], [-3.88, -7.92, 36.33], [-6.29, -7.93, 35.39], [-3.88, -7.92, 33.82], [-6.26, -7.92, 33.02], [-5.05, -9.98, 32.26], [-6.11, -7.92, 30.62], [-4.89, -10.0, 29.84], [-3.7, -7.93, 29.1], [-4.92, -9.93, 27.48], [-3.74, -12.19, 25.88], [-6.1, -7.78, 26.11], [-8.68, -7.93, 36.69], [-7.47, -5.87, 36.33], [-2.69, -5.87, 35.39], [-7.47, -5.87, 33.82], [-2.66, -5.87, 33.02], [-8.64, -7.92, 32.26], [-2.51, -5.87, 30.62], [-8.49, -7.9, 29.84], [-7.32, -5.88, 29.04], [-8.52, -7.99, 27.48], [-7.33, -9.95, 26.65], [-2.45, -5.93, 26.22], [-5.08, -5.87, 36.69], [-3.88, -3.82, 36.33], [-6.29, -3.82, 35.39], [-3.88, -3.82, 33.82], [-6.26, -3.81, 33.02], [-5.05, -5.87, 32.26], [-6.11, -3.81, 30.62], [-4.94, -5.88, 29.87], [-3.7, -3.84, 29.11], [-4.9, -5.89, 27.54], [-3.74, -7.96, 26.66], [-6.1, -3.76, 26.41], [-1.49, -3.82, 36.69], [-7.47, -1.76, 36.33], [-2.69, -1.76, 35.39], [-7.47, -1.76, 33.82], [-2.66, -1.76, 33.02], [-1.45, -3.82, 32.26], [-2.51, -1.76, 30.62], [-1.28, -3.81, 29.84], [-7.3, -1.76, 29.06], [-1.34, -3.8, 27.51], [-7.33, -5.73, 25.88], [-2.45, -1.76, 26.1], [-5.08, -1.76, 36.69], [-7.47, -14.09, 36.33], [-9.88, -14.09, 35.39], [-7.47, -14.09, 33.82], [-9.85, -14.09, 33.02], [-5.05, -1.76, 32.26], [-9.71, -14.09, 30.62], [-4.93, -1.76, 29.88], [-7.3, -14.06, 29.11], [-4.8, -1.76, 27.56], [-3.69, -3.85, 26.69], [-9.7, -14.15, 26.42], [-5.08, -14.09, 36.69], [-3.88, -12.03, 36.33], [-6.29, -12.04, 35.39], [-3.88, -12.03, 33.82], [-6.26, -12.03, 33.02], [-5.05, -14.09, 32.26], [-6.11, -12.03, 30.62], [-4.88, -14.09, 29.84], [-3.72, -12.03, 29.04], [-4.94, -14.1, 27.51], [-7.3, -1.76, 25.9], [-6.05, -11.98, 26.22]], "largest_force_eV_per_A": 0.053}, "run_times": ["structure search with the learned potential PET-MAD and D3 (252 atoms): 638 s on 16 vCPUs (AMD EPYC).", "r²SCAN+rVV10 potentials and edges of a bulk crystal in our DFT code (6 atoms): 4 s on 16 vCPUs (AMD EPYC).", "HSE06 band edges of a bulk crystal in our DFT code (6 atoms): 6 s on 16 vCPUs (AMD EPYC).", "r²SCAN+rVV10 relaxation of a slab in our DFT code, 3 runs (84 to 252 atoms): 47 to 1,315 s each on 16 vCPUs (AMD EPYC).", "r²SCAN+rVV10 single point of a slab in our DFT code (252 atoms): 394 s on 60 vCPUs (Intel Xeon).", "r²SCAN+rVV10 single point of a slab in our DFT code, 2 runs (84 to 168 atoms): 110 to 217 s each on 16 vCPUs (AMD EPYC)."]}